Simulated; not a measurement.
{"material": "P4/mbm Nb₃Si₂(100) on I-42d CuAlS₂(101)", "family": "metals on semiconductors and insulators", "design": {"substrate": "CuAlS2", "film": "Nb3Si2", "fit": 1}, "method": "One abrupt interface between two stoichiometric slabs in vacuum, at 0 K, with the film strained to the substrate. Indices are on the axes of each space group's standard setting. Each crystal was relaxed beforehand in r²SCAN+rVV10 in VASP. The learned potential PET-MAD ranked its faces and endings, and with D3 chose the arrangement, and but for magnetic metals and some other magnets set the film's thinning and inner displacements and each slab's far face, which DFT holds as they are. r²SCAN+rVV10 in our DFT code (PAW, 480 eV, dipole correction) relaxed up to 6 Å on each side of the interface, and the same atoms of each slab alone, for up to three pairs of endings. The values are those of the pair with the highest work of separation less the cost of its two cuts, which is the potential's less what the bare slabs gain in DFT. Band edges are those of the unstrained bulk crystals in HSE06, plus any spin–orbit shift from r²SCAN in VASP, lined up by the atoms' potentials in each slab's middle, and followed to the interface along any field there.", "check_against_measurements": {"summary": "The barriers were compared with published measurements on 249 pairs, whatever face was measured and with a pair's two barriers related by its measured gap, and were 0.45 eV off for electrons and 0.53 for holes (root mean square), with the largest misses on wide gaps. Their differences between two substrates under one metal beat predicting none, though for electrons only narrowly without the gaps of over 5 eV, but those between two metals on one substrate didn't: they were 0.44 eV off against 0.38, though 70% of those measured at 0.2 eV or more had the right sign. The works were compared with those of 62 pairs, mostly from liquid drops on ceramics or glass and then raised by 28% (the median by which the solid metals' calculated surface energies exceed their liquids' measured surface tensions), and were 0.76 J/m² too high on average, most of all on nitrides, SiC and diamond, and their differences were worse than predicting none (1.04 against 0.54 J/m²). The dipole is unchecked. Where two metals' barriers were calculated to differ by 0.65 eV or more, the measured difference was typically a third of that, so a ranking of metals is the calculation's, and may not hold in real contacts. The 25 electron barriers that were calculated at 0.6 eV or less, with 1.5 eV or more for holes, were 0.5 eV too low on average. About a fifth of the library was added after this comparison: most of its magnets, ordered alloys and semimetals, every crystal of over 24 atoms, and those with Pr, Nd or a noble gas. Eleven electron barriers with those metals, seven of them Cr's, were then 0.77 eV off, or 0.43 without Cr on BN, which was 2.2 eV too low. Three more were stopped unfinished.", "properties": {"electron barrier": {"bar": "missed, with an error in a change of substrate of 0.63 eV, against a bar of 0.40 and 1.31 for predicting no change", "least_change_taken_as_resolved": "0.65 eV"}, "hole barrier": {"bar": "missed, with an error in a change of substrate of 0.80 eV, against a bar of 0.40 and 1.71 for predicting no change", "least_change_taken_as_resolved": "0.8 eV"}}, "failed": {"a barrier's change between two metals on one substrate": "an error of 0.44 eV, against a bar of 0.40 and 0.38 for predicting no change", "work of separation": "an error in a change of 1.04 J/m², against a bar of 0.45 and 0.54 for predicting no change"}}, "known_limit": "Against measurements of liquid metals on crystals with a gap, this method's works of separation did worse than predicting no change. They are those of ideal, clean faces, and can be many times the measured ones, above all on diamond, SiC and nitrides. Our DFT code often warns that a k-mesh, which is shifted off Γ, lacks the crystal's symmetry. For 107 bulk crystals with that warning, the HSE06 gaps were within 0.1 eV of VASP's. Its effect on the slabs is untested.", "warnings": ["Nothing tests how far the two crystals would react in time, or whether this interface could be grown. Other faces, endings or oxygen contents can give very different values."], "caution": "Some of these results are doubtful; see the notes after them.", "substrate": {"formula": "CuAlS2", "space_group": "I-42d", "lattice_lengths_A": [5.277, 5.277, 10.446], "face": "(101)", "cells_in_the_ending": 1, "outer_planes_before_relaxing": "Cu, S at 0.6 Å, Cu at 1.2 Å, S at 1.8 Å", "on_the_relaxed_bare_face": "each element's outermost atom lies at a depth of 0.0 Å for S, 0.5 Å for Cu and 1.9 Å for Al", "hse06_gap_eV": 3.14, "r2scan_rvv10_gap_without_spin_orbit_coupling_eV": 2.24, "spin_orbit_coupling_included": true, "bare_ionisation_energy_eV": 6.24, "bare_electron_affinity_eV": 3.11}, "film": {"formula": "Nb3Si2", "space_group": "P4/mbm", "lattice_lengths_A": [6.72, 6.72, 3.497], "face": "(100)", "cells_in_the_ending": 1, "outer_planes_before_relaxing": "Nb, NbSi at 1.0 Å, NbSi at 2.4 Å", "on_the_relaxed_bare_face": "each element's outermost atom lies at a depth of 0.0 Å for Nb and 0.5 Å for Si", "note": "The lattice lengths are the unstrained crystal's, and the bare levels the strained film's.", "bare_work_function_eV": 3.43}, "fit": "4 cells of Nb₃Si₂(100) on 3 of CuAlS₂(101), with [010] along [11-1], in 92.6 Å² and 176 atoms; the film is strained by +3.2% and −4.5% in the plane and +0.8% along its normal", "values": {"electron_barrier_eV": 1.43, "hole_barrier_eV": 1.7, "work_of_separation_J_per_m2": 2.32, "shortest_distance_across_A": 2.23, "interface_dipole_eV": -1.11}, "standard_errors": {}, "definitions": {"electron_barrier_eV": "The substrate's conduction edge less the Fermi level.", "hole_barrier_eV": "The Fermi level less the substrate's valence edge.", "work_of_separation_J_per_m2": "The energy to part the interface into two relaxed slabs, with the film still strained.", "shortest_distance_across_A": "The shortest distance between an atom of the substrate and one of the film.", "interface_dipole_eV": "How far joining raises the film's levels against the substrate's, from where a common vacuum level puts them."}, "search": ["the learned potential PET-MAD, with D3's dispersion, relaxed 96 placings of 6 pairs of endings, and has a work of separation of 2.47 J/m² for this one", "CuAlS₂ ends, before relaxing and in one cell of its face, in Cu, S at 0.6 Å, Cu at 1.2 Å, S at 1.8 Å", "Nb₃Si₂ ends, before relaxing and in one cell of its face, in Nb, NbSi at 1.0 Å, NbSi at 2.4 Å"], "other_endings": ["in the same DFT with Nb₃Si₂ ending in NbSi, Nb at 1.2 Å, NbSi at 2.2 Å, which ranks 0.40 J/m² behind: electron barrier 1.32 eV, hole barrier 1.81 eV, dipole −0.15 eV and work of separation 2.01 J/m², with a bare work function of 4.29 eV for Nb₃Si₂ and Si–Cu nearest across (its joined cell's furthest atom, of Cu, moved 2.22 Å; less sure, for a rearranged joined cell and the start of a reaction or of mixing)", "in the same DFT with CuAlS₂ ending in S, Al at 0.6 Å, S at 1.1 Å, Al at 1.7 Å, which ranks 0.41 J/m² behind: electron barrier 1.57 eV, hole barrier 1.57 eV, dipole −1.51 eV and work of separation 1.90 J/m², with a bare ionisation energy of 6.51 eV for CuAlS₂ and Si–Al nearest across (its joined cell's furthest atom, of Al, moved 1.63 Å; less sure, for a rearranged joined cell)"], "bonding": "shortest distance across 2.23 Å (Si–Cu, the film's atom first); contacts within 1.17 times their covalent radii and 0.7 Å of both atoms' shortest: Si–Cu 6.5 per nm² at 2.23–2.35 Å, Nb–S 10.8 per nm² at 2.48–2.86 Å, Nb–Cu 14.0 per nm² at 2.62–2.97 Å", "structure": {"cell_A": [[-2.639, 5.852, 0.0], [-13.193, -5.852, 0.0], [0.0, 0.0, 44.8]], "symbols": "S Al S Al S Cu S Cu S Al S Al S Cu S Cu S Al S Al S Cu S Cu S Al S Al S Cu S Cu S Al S Al S Cu S Cu S Al S Al S Cu S Cu S Al S Al S Cu S Cu S Al S Al S Cu S Cu S Al S Al S Cu S Cu S Al S Al S Cu S Cu S Al S Al S Cu S Cu S Al S Al S Cu S Cu Si Nb Nb Si Nb Si Nb Nb Si Nb Si Nb Nb Si Nb Si Nb Nb Si Nb Si Nb Nb Si Nb Si Nb Nb Si Nb Si Nb Nb Si Nb Si Nb Nb Si Nb Si Nb Nb Si Nb Si Nb Nb Si Nb Si Nb Nb Si Nb Si Nb Nb Si Nb Si Nb Nb Si Nb Si Nb Nb Si Nb Si Nb Nb Si Nb Si Nb Nb Si Nb", "substrate_atoms": 96, "positions_from_the_learned_potential_A": [[-9.23, 1.63, 6.67], [-8.33, 3.2, 7.83], [-3.97, 5.18, 7.61], [-5.27, 0.97, 8.31], [-6.5, 2.79, 9.02], [-5.12, 4.57, 9.47], [-9.26, 0.42, 10.13], [-7.96, 2.21, 10.68], [-3.95, 4.0, 11.35], [-5.28, -0.1, 11.9], [-6.56, 1.66, 12.49], [-5.28, 3.42, 13.08], [-3.96, -0.68, 13.64], [-7.92, 1.09, 14.26], [-3.99, 2.85, 14.85], [-5.28, -1.24, 15.44], [-6.6, 0.54, 16.05], [-5.28, 2.28, 16.61], [-6.56, 4.04, 17.2], [-2.64, -0.05, 17.79], [-9.24, 1.7, 18.35], [-7.92, 3.47, 18.97], [-3.94, 5.24, 19.51], [-5.41, 1.24, 20.05], [-6.62, 3.0, 20.8], [-2.64, -1.1, 21.25], [-9.06, 0.74, 22.0], [-7.69, 2.52, 22.77], [-3.94, 4.32, 22.95], [-11.53, -0.12, 24.59], [-6.1, 1.44, 24.31], [-7.02, 3.73, 25.0], [-3.95, 1.63, 6.67], [-3.05, 3.2, 7.83], [-11.89, -0.67, 7.61], [-13.18, -4.88, 8.31], [-14.42, -3.06, 9.02], [-13.04, -1.28, 9.47], [-3.99, 0.42, 10.13], [-2.68, 2.21, 10.68], [-11.86, -1.85, 11.35], [-2.64, 5.75, 11.9], [-1.28, 1.66, 12.49], [-13.19, -2.43, 13.08], [-14.51, -0.68, 13.64], [-2.64, 1.09, 14.26], [-11.91, -3.0, 14.85], [-2.64, 4.61, 15.44], [-1.32, 0.54, 16.05], [-13.19, -3.57, 16.61], [-14.48, -1.81, 17.2], [-13.19, -0.05, 17.79], [-3.96, 1.7, 18.35], [-2.64, 3.47, 18.97], [-11.87, -0.59, 19.62], [-13.12, -4.76, 20.2], [-14.46, -3.0, 20.76], [-13.14, -1.28, 21.35], [-3.93, 0.68, 21.71], [-2.77, 2.51, 22.42], [-11.98, -2.11, 23.24], [-4.96, -0.45, 23.34], [-2.04, 1.95, 24.48], [-14.1, -0.38, 24.3], [-11.87, -4.23, 6.67], [-10.97, -2.65, 7.83], [-6.61, -0.67, 7.61], [-10.54, 0.97, 8.31], [-9.14, -3.06, 9.02], [-7.76, -1.28, 9.47], [-14.54, 0.42, 10.13], [-10.6, -3.64, 10.68], [-6.58, -1.85, 11.35], [-10.55, -0.1, 11.9], [-11.84, 1.66, 12.49], [-7.92, -2.43, 13.08], [-9.24, -0.68, 13.64], [-13.19, 1.09, 14.26], [-9.27, 2.85, 14.85], [-10.55, -1.24, 15.44], [-11.87, 0.54, 16.05], [-10.55, 2.28, 16.61], [-9.2, -1.81, 17.2], [-7.92, -0.05, 17.79], [-11.87, -4.16, 18.35], [-10.55, -2.38, 18.97], [-6.62, -0.6, 19.53], [-10.5, 1.17, 20.22], [-9.22, -2.88, 20.65], [-7.98, -1.08, 21.25], [-14.43, 0.41, 22.08], [-10.5, -3.61, 22.33], [-6.77, -1.78, 22.99], [-1.09, -0.33, 24.93], [-9.02, -3.81, 23.92], [-9.1, 0.05, 24.17], [-11.13, -0.14, 38.13], [-13.5, 0.73, 37.61], [-12.26, -2.01, 36.65], [-9.83, -3.01, 36.61], [-11.47, 0.62, 35.56], [-10.46, -1.61, 34.74], [-11.33, -4.07, 34.43], [-12.65, -1.16, 33.34], [-11.79, 1.34, 33.09], [-10.14, -2.32, 32.22], [-11.14, -0.13, 31.35], [-13.58, 0.9, 31.08], [-12.26, -2.04, 30.02], [-9.81, -3.05, 29.74], [-11.46, 0.61, 28.89], [-10.47, -1.6, 28.02], [-11.32, -4.04, 27.76], [-12.68, -1.07, 26.85], [-11.8, 1.38, 26.36], [-10.24, -2.27, 25.44], [-14.42, -1.6, 38.13], [-3.6, 5.12, 37.61], [-2.37, 2.38, 36.65], [-13.13, -4.47, 36.61], [-14.76, -0.84, 35.56], [-13.76, -3.07, 34.74], [-1.44, 0.32, 34.43], [-2.75, 3.23, 33.34], [-15.09, -0.12, 33.09], [-13.44, -3.78, 32.22], [-14.44, -1.6, 31.35], [-3.68, 5.29, 31.08], [-2.36, 2.36, 29.98], [-13.12, -4.51, 29.71], [-14.79, -0.86, 28.82], [-13.79, -3.07, 27.94], [-1.45, 0.31, 27.73], [-2.75, 3.29, 26.69], [-15.05, -0.01, 26.29], [-12.98, -3.41, 25.44], [-4.53, 2.79, 38.13], [-6.9, 3.65, 37.61], [-5.66, 0.92, 36.65], [-3.23, -0.08, 36.61], [-4.87, 3.55, 35.56], [-3.87, 1.32, 34.74], [-4.74, -1.14, 34.43], [-6.05, 1.77, 33.34], [-5.2, 4.27, 33.09], [-3.55, 0.6, 32.22], [-4.54, 2.79, 31.35], [-6.98, 3.83, 31.08], [-5.66, 0.89, 29.98], [-3.23, -0.12, 29.7], [-4.85, 3.55, 28.84], [-3.88, 1.35, 27.94], [-4.76, -1.18, 27.72], [-6.12, 1.82, 26.8], [-5.16, 4.26, 26.28], [-3.85, 0.54, 25.51], [-7.83, 1.32, 38.13], [-10.2, 2.19, 37.61], [-8.96, -0.54, 36.65], [-6.53, -1.55, 36.61], [-8.17, 2.08, 35.56], [-7.17, -0.15, 34.74], [-8.03, -2.6, 34.43], [-9.35, 0.3, 33.34], [-8.49, 2.81, 33.09], [-6.85, -0.86, 32.22], [-7.84, 1.33, 31.35], [-10.28, 2.36, 31.08], [-8.95, -0.57, 30.01], [-6.52, -1.59, 29.72], [-8.19, 2.06, 28.84], [-7.18, -0.15, 27.96], [-8.05, -2.61, 27.75], [-9.4, 0.29, 26.78], [-8.69, 2.68, 26.19], [-6.83, -0.8, 25.41]], "relaxed_positions_A": [[-9.23, 1.63, 6.67], [-8.33, 3.2, 7.83], [-3.97, 5.18, 7.61], [-5.27, 0.97, 8.31], [-6.5, 2.79, 9.02], [-5.12, 4.57, 9.47], [-9.26, 0.42, 10.13], [-7.96, 2.21, 10.68], [-3.95, 4.0, 11.35], [-5.28, -0.1, 11.9], [-6.56, 1.66, 12.49], [-5.28, 3.42, 13.08], [-3.96, -0.68, 13.64], [-7.92, 1.09, 14.26], [-3.99, 2.85, 14.85], [-5.28, -1.24, 15.44], [-6.6, 0.54, 16.05], [-5.28, 2.28, 16.61], [-6.56, 4.04, 17.2], [-2.64, -0.05, 17.79], [-9.24, 1.7, 18.35], [-7.92, 3.47, 18.97], [-3.94, 5.24, 19.51], [-5.38, 1.22, 20.07], [-6.6, 2.99, 20.79], [-2.61, -1.13, 21.27], [-9.06, 0.74, 22.02], [-7.68, 2.53, 22.76], [-3.91, 4.28, 22.97], [-11.54, -0.15, 24.64], [-6.13, 1.43, 24.32], [-7.02, 3.71, 25.05], [-3.95, 1.63, 6.67], [-3.05, 3.2, 7.83], [-11.89, -0.67, 7.61], [-13.18, -4.88, 8.31], [-14.42, -3.06, 9.02], [-13.04, -1.28, 9.47], [-3.99, 0.42, 10.13], [-2.68, 2.21, 10.68], [-11.86, -1.85, 11.35], [-2.64, 5.75, 11.9], [-1.28, 1.66, 12.49], [-13.19, -2.43, 13.08], [-14.51, -0.68, 13.64], [-2.64, 1.09, 14.26], [-11.91, -3.0, 14.85], [-2.64, 4.61, 15.44], [-1.32, 0.54, 16.05], [-13.19, -3.57, 16.61], [-14.48, -1.81, 17.2], [-13.19, -0.05, 17.79], [-3.96, 1.7, 18.35], [-2.64, 3.47, 18.97], [-11.88, -0.6, 19.6], [-13.11, -4.77, 20.22], [-14.47, -3.0, 20.76], [-13.15, -1.28, 21.35], [-3.92, 0.63, 21.73], [-2.77, 2.47, 22.43], [-12.0, -2.09, 23.22], [-4.95, -0.52, 23.35], [-2.04, 1.88, 24.48], [-14.13, -0.38, 24.33], [-11.87, -4.23, 6.67], [-10.97, -2.65, 7.83], [-6.61, -0.67, 7.61], [-10.54, 0.97, 8.31], [-9.14, -3.06, 9.02], [-7.76, -1.28, 9.47], [-14.54, 0.42, 10.13], [-10.6, -3.64, 10.68], [-6.58, -1.85, 11.35], [-10.55, -0.1, 11.9], [-11.84, 1.66, 12.49], [-7.92, -2.43, 13.08], [-9.24, -0.68, 13.64], [-13.19, 1.09, 14.26], [-9.27, 2.85, 14.85], [-10.55, -1.24, 15.44], [-11.87, 0.54, 16.05], [-10.55, 2.28, 16.61], [-9.2, -1.81, 17.2], [-7.92, -0.05, 17.79], [-11.87, -4.16, 18.35], [-10.55, -2.38, 18.97], [-6.63, -0.61, 19.53], [-10.48, 1.17, 20.25], [-9.23, -2.89, 20.66], [-7.99, -1.07, 21.26], [-14.43, 0.42, 22.08], [-10.51, -3.6, 22.35], [-6.78, -1.8, 22.96], [-1.1, -0.29, 24.98], [-9.05, -3.81, 23.96], [-9.12, 0.08, 24.23], [-11.14, -0.14, 38.19], [-13.51, 0.73, 37.68], [-12.27, -2.0, 36.72], [-9.84, -3.01, 36.67], [-11.48, 0.62, 35.62], [-10.48, -1.6, 34.81], [-11.35, -4.06, 34.49], [-12.66, -1.15, 33.41], [-11.81, 1.35, 33.15], [-10.16, -2.32, 32.28], [-11.15, -0.13, 31.41], [-13.59, 0.9, 31.14], [-12.27, -2.03, 30.08], [-9.82, -3.05, 29.8], [-11.47, 0.61, 28.94], [-10.47, -1.6, 28.07], [-11.34, -4.02, 27.82], [-12.67, -1.08, 26.94], [-11.83, 1.36, 26.4], [-10.27, -2.29, 25.49], [-14.44, -1.6, 38.19], [-3.62, 5.12, 37.68], [-2.38, 2.39, 36.72], [-13.14, -4.47, 36.67], [-14.78, -0.84, 35.62], [-13.78, -3.07, 34.81], [-1.45, 0.33, 34.49], [-2.77, 3.24, 33.41], [-15.1, -0.11, 33.15], [-13.46, -3.78, 32.28], [-14.45, -1.59, 31.41], [-3.7, 5.29, 31.14], [-2.38, 2.36, 30.05], [-13.13, -4.51, 29.77], [-14.81, -0.86, 28.87], [-13.8, -3.07, 27.99], [-1.46, 0.3, 27.81], [-2.75, 3.27, 26.75], [-15.05, 0.0, 26.32], [-13.0, -3.38, 25.46], [-4.54, 2.79, 38.19], [-6.91, 3.66, 37.68], [-5.68, 0.92, 36.72], [-3.25, -0.08, 36.67], [-4.88, 3.55, 35.62], [-3.88, 1.32, 34.81], [-4.75, -1.14, 34.49], [-6.07, 1.77, 33.41], [-5.21, 4.27, 33.15], [-3.56, 0.61, 32.28], [-4.56, 2.8, 31.41], [-7.0, 3.83, 31.14], [-5.68, 0.89, 30.05], [-3.24, -0.12, 29.76], [-4.86, 3.55, 28.88], [-3.89, 1.34, 27.98], [-4.77, -1.18, 27.79], [-6.12, 1.79, 26.83], [-5.18, 4.28, 26.31], [-3.9, 0.55, 25.49], [-7.84, 1.33, 38.19], [-10.21, 2.2, 37.68], [-8.98, -0.54, 36.72], [-6.55, -1.54, 36.67], [-8.18, 2.09, 35.62], [-7.18, -0.14, 34.81], [-8.05, -2.6, 34.49], [-9.36, 0.31, 33.41], [-8.51, 2.81, 33.15], [-6.86, -0.85, 32.28], [-7.85, 1.34, 31.41], [-10.29, 2.37, 31.14], [-8.96, -0.57, 30.07], [-6.53, -1.59, 29.77], [-8.2, 2.05, 28.88], [-7.19, -0.16, 28.0], [-8.05, -2.63, 27.82], [-9.4, 0.27, 26.83], [-8.71, 2.68, 26.23], [-6.78, -0.79, 25.41]], "largest_force_eV_per_A": 0.055}, "notes_on_the_results": {"warnings": ["The joined cell has rearranged, moving an atom of Cu in CuAlS₂ by 2.8 Å, and another search could end elsewhere.", "The crystals have begun to react or mix, and the values include that. These atoms have lost at least half of their shortest bonds to their own crystal, and are bonded to the other: 1 Cu of CuAlS₂ (from S to Si) and 1 Cu of CuAlS₂ (from S to Nb)."]}, "run_times": ["structure search with the learned potential PET-MAD and D3 (176 atoms): 829 s on 16 vCPUs (AMD EPYC).", "r²SCAN+rVV10 potentials and edges of a bulk crystal in our DFT code (8 atoms): 6 s on 16 vCPUs (AMD EPYC).", "HSE06 band edges of a bulk crystal in our DFT code (8 atoms): 15 s on 16 vCPUs (AMD EPYC).", "r²SCAN+rVV10 relaxation of a slab in our DFT code, 7 runs (80 to 176 atoms): 102 to 1,217 s each on 16 vCPUs (Intel Xeon).", "r²SCAN+rVV10 single point of a slab in our DFT code, 7 runs (80 to 176 atoms): 42 to 471 s each on 16 vCPUs (AMD EPYC, Intel Xeon)."]}